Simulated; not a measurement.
{"formula": "Be2B24C", "space_group": "C222", "property": "effective masses", "method": {"name": "r²SCAN without spin–orbit coupling or phonons, as the bare bands' conductivity masses, averaged over each edge's carriers at 300 K", "program": "The DFT code and BoltzTraP2 26.3.1", "known_error": "In our tests against HSE06 with spin–orbit coupling, r²SCAN's mean masses were 8% off for the electrons of 12 semiconductors and 13% off for the holes of nine, which were mostly too light."}, "notes": ["A carrier's mass is the harmonic mean over directions.", "The distance to the next band is the least at one k-point, among the states within 0.1 eV of the edge.", "Coordinates of k are in the reciprocal axes of the conventional cell.", "The remaining notes are on the crystal's structure and ground state.", "The gap in r²SCAN is typically 20 to 30% too narrow, by our tests."], "caution": "Some of these results are doubtful; see the notes after them.", "structure": {"cell": {"a": 12.26, "b": 12.416, "c": 5.053}, "sites": [["Be", "2a", 0, 0, 0], ["Be", "2c", 0.5, 0, 0.5], ["Be", "4k", 0.25, 0.25, 0.645], ["B", "8l", 0.0053, 0.252, 0.3341], ["B", "8l", 0.0443, 0.1362, 0.1506], ["B", "8l", 0.044, 0.3696, 0.1561], ["B", "8l", 0.0959, 0.1817, 0.8363], ["B", "8l", 0.0957, 0.3251, 0.8392], ["B", "8l", 0.1279, 0.0439, 0.3443], ["B", "8l", 0.1293, 0.2519, 0.1293], ["B", "8l", 0.135, 0.4555, 0.3484], ["B", "8l", 0.1731, 0.0927, 0.6626], ["B", "8l", 0.1802, 0.4075, 0.6658], ["B", "8l", 0.2477, 0.0054, 0.1647], ["B", "8l", 0.2478, 0.1258, 0.375], ["C", "4k", 0.25, 0.25, 0.2649]], "relaxed_in": "r²SCAN", "starting_structure": "a guess, made by putting other elements into another crystal's structure, and relaxing or resizing it with learned potentials"}, "values": {"electron_mass_mₑ": 0.75, "electron_masses_by_direction_mₑ": {"along c": 0.48, "along a": 0.84, "along b": 1.4}, "electron_density_of_states_mass_mₑ": 0.99, "effective_density_of_conduction_states_at_300_K_per_cm3": 2.5e+19, "conduction_bottom_at": "zone-boundary point k = (0, 1, 0.5)", "distance_to_the_next_conduction_band_eV": 0.04, "hole_mass_mₑ": 0.99, "hole_masses_by_direction_mₑ": {"along c": 0.5, "along b": 1.8, "along a": 2.1}, "hole_density_of_states_mass_mₑ": 2.9, "effective_density_of_valence_states_at_300_K_per_cm3": 1.2e+20, "valence_top_at": "Γ", "distance_to_the_next_valence_band_eV": 0.0}, "ground_state": {"method": "r²SCAN", "program": "dft", "energy_above_hull_meV_per_atom": 0, "magnetic_order": "none"}, "notes_on_the_results": {"notes": ["HSE06 puts the valence top at zone-boundary point k = (0, 1, 0.5), so the holes' masses may differ from these.", "The remaining notes are on the crystal's structure and ground state.", "The crystal's relaxation began in space group C2 with 54 atoms in the primitive cell, and ended within 0.03 Å of the higher symmetry of space group C222."]}, "run_times": {"this_property": ["r²SCAN single point with band energies, 7 runs (54 atoms, 24 k-points): from 9 s (bands at 1 k-point) to 85 s (bands at 320 k-points) on 16 vCPUs (Intel Xeon), summing to 6.7 min.", "BoltzTraP2, band interpolation and Boltzmann transport (54 atoms, 10 bands, 811 irreducible k-points): 22 s on 4 vCPUs (AMD EPYC).", "Together these used 1.8 vCPU-hours."]}}